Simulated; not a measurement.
{"material": "Fm-3m ScAs(100) on Pnma LaRhO₃(001)", "family": "metals on semiconductors and insulators", "design": {"substrate": "LaRhO3", "film": "ScAs", "fit": 1}, "method": "One abrupt interface between two stoichiometric slabs in vacuum, at 0 K, with the film strained to the substrate. Indices are on the axes of each space group's standard setting. Each crystal was relaxed beforehand in r²SCAN+rVV10 in VASP. The learned potential PET-MAD ranked its faces and endings, and with D3 chose the arrangement, and but for magnetic metals and some other magnets set the film's thinning and inner displacements and each slab's far face, which DFT holds as they are. r²SCAN+rVV10 in our DFT code (PAW, 480 eV, dipole correction) relaxed up to 6 Å on each side of the interface, and the same atoms of each slab alone, for up to three pairs of endings. The values are those of the pair with the highest work of separation less the cost of its two cuts, which is the potential's less what the bare slabs gain in DFT. Band edges are those of the unstrained bulk crystals in HSE06, plus any spin–orbit shift from r²SCAN in VASP, lined up by the atoms' potentials in each slab's middle, and followed to the interface along any field there.", "check_against_measurements": {"summary": "The barriers were compared with published measurements on 249 pairs, whatever face was measured and with a pair's two barriers related by its measured gap, and were 0.45 eV off for electrons and 0.53 for holes (root mean square), with the largest misses on wide gaps. Their differences between two substrates under one metal beat predicting none, though for electrons only narrowly without the gaps of over 5 eV, but those between two metals on one substrate didn't: they were 0.44 eV off against 0.38, though 70% of those measured at 0.2 eV or more had the right sign. The works were compared with those of 62 pairs, mostly from liquid drops on ceramics or glass and then raised by 28% (the median by which the solid metals' calculated surface energies exceed their liquids' measured surface tensions), and were 0.76 J/m² too high on average, most of all on nitrides, SiC and diamond, and their differences were worse than predicting none (1.04 against 0.54 J/m²). The dipole is unchecked. Where two metals' barriers were calculated to differ by 0.65 eV or more, the measured difference was typically a third of that, so a ranking of metals is the calculation's, and may not hold in real contacts. The 25 electron barriers that were calculated at 0.6 eV or less, with 1.5 eV or more for holes, were 0.5 eV too low on average. About a fifth of the library was added after this comparison: most of its magnets, ordered alloys and semimetals, every crystal of over 24 atoms, and those with Pr, Nd or a noble gas. Eleven electron barriers with those metals, seven of them Cr's, were then 0.77 eV off, or 0.43 without Cr on BN, which was 2.2 eV too low. Three more were stopped unfinished.", "properties": {"electron barrier": {"bar": "missed, with an error in a change of substrate of 0.63 eV, against a bar of 0.40 and 1.31 for predicting no change", "least_change_taken_as_resolved": "0.65 eV"}, "hole barrier": {"bar": "missed, with an error in a change of substrate of 0.80 eV, against a bar of 0.40 and 1.71 for predicting no change", "least_change_taken_as_resolved": "0.8 eV"}}, "failed": {"a barrier's change between two metals on one substrate": "an error of 0.44 eV, against a bar of 0.40 and 0.38 for predicting no change", "work of separation": "an error in a change of 1.04 J/m², against a bar of 0.45 and 0.54 for predicting no change"}}, "known_limit": "Against measurements of liquid metals on crystals with a gap, this method's works of separation did worse than predicting no change. They are those of ideal, clean faces, and can be many times the measured ones, above all on diamond, SiC and nitrides.", "warnings": ["Nothing tests how far the two crystals would react in time, or whether this interface could be grown. Other faces, endings or oxygen contents can give very different values."], "caution": "Some of these results are doubtful; see the notes after them.", "substrate": {"formula": "LaRhO3", "space_group": "Pnma", "lattice_lengths_A": [5.721, 7.881, 5.514], "face": "(001)", "cells_in_the_ending": 1, "outer_planes_before_relaxing": "O₂, O at 0.5 Å, La₂Rh₂ at 1.1 Å, O at 1.6 Å", "on_the_relaxed_bare_face": "each element's outermost atom lies at a depth of 0.0 Å for O, 0.8 Å for La and 1.0 Å for Rh", "hse06_gap_eV": 2.15, "r2scan_rvv10_gap_without_spin_orbit_coupling_eV": 0.87, "spin_orbit_coupling_included": true, "bare_ionisation_energy_eV": 5.55, "bare_electron_affinity_eV": 3.4}, "film": {"formula": "ScAs", "space_group": "Fm-3m", "lattice_lengths_A": [5.47, 5.47, 5.47], "face": "(100)", "cells_in_the_ending": 1, "outer_planes_before_relaxing": "ScAs, ScAs at 2.7 Å", "on_the_relaxed_bare_face": "each element's outermost atom lies at a depth of 0.0 Å for As and 0.2 Å for Sc", "note": "The lattice lengths are the unstrained crystal's, and the bare levels the strained film's.", "bare_work_function_eV": 4.34}, "fit": "6 cells of ScAs(100) on 2 of LaRhO₃(001), with [011] along [010], in 90.2 Å² and 220 atoms; the film is strained by +1.9% and −1.4% in the plane and +0.1% along its normal", "values": {"electron_barrier_eV": 0.82, "hole_barrier_eV": 1.32, "work_of_separation_J_per_m2": 1.57, "shortest_distance_across_A": 1.94, "interface_dipole_eV": 0.11}, "standard_errors": {}, "definitions": {"electron_barrier_eV": "The substrate's conduction edge less the Fermi level.", "hole_barrier_eV": "The Fermi level less the substrate's valence edge.", "work_of_separation_J_per_m2": "The energy to part the interface into two relaxed slabs, with the film still strained.", "shortest_distance_across_A": "The shortest distance between an atom of the substrate and one of the film.", "interface_dipole_eV": "How far joining raises the film's levels against the substrate's, from where a common vacuum level puts them."}, "search": ["the learned potential PET-MAD, with D3's dispersion, relaxed 32 placings, and has a work of separation of 1.81 J/m² for this one", "LaRhO₃ ends, before relaxing and in one cell of its face, in O₂, O at 0.5 Å, La₂Rh₂ at 1.1 Å, O at 1.6 Å", "ScAs ends, before relaxing and in one cell of its face, in ScAs, ScAs at 2.7 Å"], "other_endings": [], "bonding": "shortest distance across 1.94 Å (Sc–O, the film's atom first); contacts within 1.17 times their covalent radii and 0.7 Å of both atoms' shortest: Sc–O 6.7 per nm² at 1.94–2.17 Å, As–O 1.1 per nm² at 1.98 Å, As–Rh 3.3 per nm² at 2.65–2.74 Å, Sc–Rh 1.1 per nm² at 2.75 Å, As–La 2.2 per nm² at 3.23 Å", "structure": {"cell_A": [[0.0, 7.881, 0.0], [-11.442, 0.0, 0.0], [0.0, 0.0, 48.0]], "symbols": "O O O La Rh Rh La O O O O O O La Rh Rh La O O O O O O La Rh Rh La O O O O O O La Rh Rh La O O O O O O La Rh Rh La O O O O O O La Rh Rh La O O O O O O La Rh Rh La O O O O O O La Rh Rh La O O O O O O La Rh Rh La O O O O O O La Rh Rh La O O O O O O La Rh Rh La O O O O O O La Rh Rh La O O O O O O La Rh Rh La O O O O O O La Rh Rh La O O O O O O La Rh Rh La O O O O O O La Rh Rh La O O O Sc As Sc As Sc As Sc As Sc As Sc As Sc As Sc As Sc As Sc As Sc As Sc As Sc As Sc As Sc As Sc As Sc As Sc As Sc As Sc As Sc As Sc As Sc As Sc As Sc As Sc As Sc As Sc As Sc As Sc As", "substrate_atoms": 160, "positions_from_the_learned_potential_A": [[-4.74, 4.11, 6.97], [-4.74, 7.74, 6.97], [-2.99, 1.98, 7.49], [-0.18, 5.93, 7.77], [-3.04, 0.03, 7.99], [-3.04, 3.93, 7.99], [-5.44, 1.98, 7.79], [-2.65, 5.92, 8.19], [-1.18, 3.58, 8.94], [-1.17, 0.38, 8.94], [-4.0, 3.55, 9.68], [-3.97, 0.35, 9.7], [-5.55, 5.91, 10.07], [-2.46, 1.97, 10.54], [-5.73, 0.0, 10.62], [-5.73, 3.94, 10.62], [-3.16, 5.91, 10.66], [-0.13, 1.97, 11.18], [-1.72, 4.34, 11.71], [-1.71, 7.48, 11.71], [-4.57, 4.33, 12.31], [-4.57, 7.49, 12.31], [-2.99, 1.97, 12.85], [-0.35, 5.91, 13.31], [-2.86, 0.0, 13.39], [-2.86, 3.94, 13.39], [-5.37, 1.97, 13.47], [-2.73, 5.91, 13.92], [-1.15, 3.55, 14.47], [-1.15, 0.39, 14.47], [-4.01, 3.55, 15.07], [-4.01, 0.39, 15.07], [-5.59, 5.91, 15.61], [-2.51, 1.97, 16.06], [-5.72, 0.0, 16.14], [-5.72, 3.94, 16.14], [-3.21, 5.91, 16.23], [-0.13, 1.97, 16.68], [-1.71, 4.33, 17.22], [-1.71, 7.49, 17.22], [-4.57, 4.33, 17.82], [-4.57, 7.49, 17.82], [-2.99, 1.97, 18.36], [-0.35, 5.91, 18.82], [-2.86, 0.0, 18.9], [-2.86, 3.94, 18.9], [-5.37, 1.97, 18.98], [-2.73, 5.91, 19.44], [-1.15, 3.55, 19.98], [-1.15, 0.39, 19.98], [-4.01, 3.55, 20.58], [-4.01, 0.39, 20.58], [-5.59, 5.91, 21.12], [-2.51, 1.97, 21.58], [-5.72, 0.0, 21.66], [-5.72, 3.94, 21.66], [-3.21, 5.91, 21.74], [-0.13, 1.97, 22.2], [-1.71, 4.33, 22.74], [-1.71, 7.49, 22.74], [-4.56, 4.31, 23.34], [-4.57, 7.52, 23.36], [-2.98, 1.97, 23.94], [-0.22, 5.86, 24.45], [-2.8, 7.87, 24.45], [-2.81, 3.96, 24.43], [-5.36, 1.93, 24.5], [-2.62, 5.91, 24.91], [-1.1, 3.57, 25.52], [-1.12, 0.29, 25.63], [-3.9, 3.78, 26.26], [-3.93, 0.3, 26.24], [-5.69, 5.98, 26.79], [-2.53, 2.1, 27.05], [-5.55, 0.04, 27.54], [-5.51, 4.1, 27.52], [-3.12, 6.01, 27.13], [-0.29, 1.81, 27.84], [-1.49, 4.54, 28.15], [-1.73, 7.66, 28.56], [-10.46, 4.11, 6.97], [-10.46, 7.74, 6.97], [-8.71, 1.98, 7.49], [-5.9, 5.93, 7.77], [-8.76, 0.03, 7.99], [-8.76, 3.93, 7.99], [-11.16, 1.98, 7.79], [-8.37, 5.92, 8.19], [-6.9, 3.58, 8.94], [-6.89, 0.38, 8.94], [-9.72, 3.55, 9.68], [-9.69, 0.35, 9.7], [-11.27, 5.91, 10.07], [-8.18, 1.97, 10.54], [-0.01, 0.0, 10.62], [-0.01, 3.94, 10.62], [-8.88, 5.91, 10.66], [-5.85, 1.97, 11.18], [-7.44, 4.34, 11.71], [-7.43, 7.48, 11.71], [-10.3, 4.33, 12.31], [-10.3, 7.49, 12.31], [-8.71, 1.97, 12.85], [-6.07, 5.91, 13.31], [-8.58, 0.0, 13.39], [-8.58, 3.94, 13.39], [-11.09, 1.97, 13.47], [-8.45, 5.91, 13.92], [-6.87, 3.55, 14.47], [-6.87, 0.39, 14.47], [-9.73, 3.55, 15.07], [-9.73, 0.39, 15.07], [-11.31, 5.91, 15.61], [-8.23, 1.97, 16.06], [0.0, 0.0, 16.14], [0.0, 3.94, 16.14], [-8.93, 5.91, 16.23], [-5.85, 1.97, 16.68], [-7.44, 4.33, 17.22], [-7.44, 7.49, 17.22], [-10.3, 4.33, 17.82], [-10.3, 7.49, 17.82], [-8.71, 1.97, 18.36], [-6.07, 5.91, 18.82], [-8.58, 0.0, 18.9], [-8.58, 3.94, 18.9], [-11.09, 1.97, 18.98], [-8.45, 5.91, 19.44], [-6.87, 3.55, 19.98], [-6.87, 0.39, 19.98], [-9.73, 3.55, 20.58], [-9.73, 0.39, 20.58], [-11.31, 5.91, 21.12], [-8.23, 1.97, 21.58], [0.0, 0.0, 21.66], [0.0, 3.94, 21.66], [-8.93, 5.91, 21.74], [-5.85, 1.97, 22.2], [-7.44, 4.33, 22.74], [-7.44, 7.49, 22.74], [-10.32, 4.33, 23.31], [-10.34, 7.47, 23.33], [-8.79, 1.96, 23.82], [-6.03, 5.88, 24.35], [-8.6, 0.03, 24.38], [-8.58, 3.89, 24.35], [-11.14, 1.89, 24.53], [-8.41, 5.9, 24.83], [-6.85, 3.57, 25.33], [-6.94, 0.39, 25.48], [-9.78, 3.34, 25.97], [-9.71, 0.43, 26.16], [-10.84, 5.78, 26.73], [-8.04, 2.32, 26.98], [-11.32, 7.68, 27.37], [-11.24, 3.87, 27.3], [-8.39, 6.42, 27.06], [-4.99, 1.94, 28.05], [-7.51, 4.45, 28.14], [-7.55, 0.43, 28.27], [-8.18, 1.04, 40.85], [-6.27, 3.01, 41.03], [-6.27, 3.0, 38.23], [-8.18, 1.03, 38.21], [-8.18, 1.03, 35.5], [-6.27, 3.0, 35.5], [-6.28, 3.0, 32.89], [-8.23, 1.0, 32.8], [-8.18, 0.79, 30.09], [-6.43, 2.82, 30.36], [-4.36, 1.04, 40.85], [-2.45, 3.01, 41.03], [-2.45, 3.0, 38.23], [-4.36, 1.03, 38.21], [-4.36, 1.03, 35.5], [-2.45, 3.0, 35.5], [-2.46, 2.98, 32.8], [-4.37, 1.01, 32.82], [-4.55, 1.08, 29.88], [-2.55, 2.8, 30.2], [-0.55, 1.04, 40.85], [-10.08, 3.01, 41.03], [-10.08, 3.0, 38.23], [-0.55, 1.03, 38.21], [-0.55, 1.03, 35.5], [-10.08, 3.0, 35.5], [-10.1, 3.03, 32.68], [-0.51, 1.05, 32.72], [-0.53, 1.08, 29.75], [-10.03, 3.02, 29.74], [-8.18, 4.98, 40.85], [-6.27, 6.95, 41.03], [-6.27, 6.95, 38.23], [-8.18, 4.97, 38.21], [-8.18, 4.97, 35.5], [-6.27, 6.94, 35.5], [-6.25, 6.94, 32.74], [-8.21, 5.0, 32.77], [-8.06, 4.8, 30.0], [-6.14, 6.78, 30.02], [-4.36, 4.98, 40.85], [-2.45, 6.95, 41.03], [-2.45, 6.95, 38.23], [-4.36, 4.97, 38.21], [-4.36, 4.97, 35.5], [-2.45, 6.94, 35.5], [-2.4, 6.99, 32.8], [-4.33, 5.0, 32.76], [-4.51, 4.63, 30.05], [-2.66, 6.82, 30.09], [-0.55, 4.98, 40.85], [-10.08, 6.95, 41.03], [-10.08, 6.95, 38.23], [-0.55, 4.97, 38.21], [-0.55, 4.97, 35.5], [-10.08, 6.94, 35.5], [-10.13, 6.94, 32.7], [-0.55, 4.96, 32.75], [-0.69, 4.81, 29.89], [-10.18, 6.85, 29.72]], "relaxed_positions_A": [[-4.74, 4.11, 6.97], [-4.74, 7.74, 6.97], [-2.99, 1.98, 7.49], [-0.18, 5.93, 7.77], [-3.04, 0.03, 7.99], [-3.04, 3.93, 7.99], [-5.44, 1.98, 7.79], [-2.65, 5.92, 8.19], [-1.18, 3.58, 8.94], [-1.17, 0.38, 8.94], [-4.0, 3.55, 9.68], [-3.97, 0.35, 9.7], [-5.55, 5.91, 10.07], [-2.46, 1.97, 10.54], [-5.73, 0.0, 10.62], [-5.73, 3.94, 10.62], [-3.16, 5.91, 10.66], [-0.13, 1.97, 11.18], [-1.72, 4.34, 11.71], [-1.71, 7.48, 11.71], [-4.57, 4.33, 12.31], [-4.57, 7.49, 12.31], [-2.99, 1.97, 12.85], [-0.35, 5.91, 13.31], [-2.86, 0.0, 13.39], [-2.86, 3.94, 13.39], [-5.37, 1.97, 13.47], [-2.73, 5.91, 13.92], [-1.15, 3.55, 14.47], [-1.15, 0.39, 14.47], [-4.01, 3.55, 15.07], [-4.01, 0.39, 15.07], [-5.59, 5.91, 15.61], [-2.51, 1.97, 16.06], [-5.72, 0.0, 16.14], [-5.72, 3.94, 16.14], [-3.21, 5.91, 16.23], [-0.13, 1.97, 16.68], [-1.71, 4.33, 17.22], [-1.71, 7.49, 17.22], [-4.57, 4.33, 17.82], [-4.57, 7.49, 17.82], [-2.99, 1.97, 18.36], [-0.35, 5.91, 18.82], [-2.86, 0.0, 18.9], [-2.86, 3.94, 18.9], [-5.37, 1.97, 18.98], [-2.73, 5.91, 19.44], [-1.15, 3.55, 19.98], [-1.15, 0.39, 19.98], [-4.01, 3.55, 20.58], [-4.01, 0.39, 20.58], [-5.59, 5.91, 21.12], [-2.51, 1.97, 21.58], [-5.72, 0.0, 21.66], [-5.72, 3.94, 21.66], [-3.21, 5.91, 21.74], [-0.13, 1.97, 22.2], [-1.71, 4.33, 22.74], [-1.71, 7.49, 22.74], [-4.55, 4.31, 23.33], [-4.56, 7.51, 23.35], [-2.96, 1.96, 23.95], [-0.2, 5.85, 24.48], [-2.81, 7.85, 24.44], [-2.8, 3.95, 24.41], [-5.36, 1.92, 24.5], [-2.62, 5.9, 24.88], [-1.13, 3.58, 25.54], [-1.15, 0.26, 25.63], [-3.95, 3.73, 26.19], [-3.99, 0.27, 26.21], [-5.71, 5.96, 26.78], [-2.58, 2.06, 27.07], [-5.66, 0.02, 27.58], [-5.51, 4.08, 27.53], [-3.12, 5.97, 27.09], [-0.33, 1.8, 27.84], [-1.48, 4.56, 28.17], [-1.73, 7.66, 28.51], [-10.46, 4.11, 6.97], [-10.46, 7.74, 6.97], [-8.71, 1.98, 7.49], [-5.9, 5.93, 7.77], [-8.76, 0.03, 7.99], [-8.76, 3.93, 7.99], [-11.16, 1.98, 7.79], [-8.37, 5.92, 8.19], [-6.9, 3.58, 8.94], [-6.89, 0.38, 8.94], [-9.72, 3.55, 9.68], [-9.69, 0.35, 9.7], [-11.27, 5.91, 10.07], [-8.18, 1.97, 10.54], [-0.01, 0.0, 10.62], [-0.01, 3.94, 10.62], [-8.88, 5.91, 10.66], [-5.85, 1.97, 11.18], [-7.44, 4.34, 11.71], [-7.43, 7.48, 11.71], [-10.3, 4.33, 12.31], [-10.3, 7.49, 12.31], [-8.71, 1.97, 12.85], [-6.07, 5.91, 13.31], [-8.58, 0.0, 13.39], [-8.58, 3.94, 13.39], [-11.09, 1.97, 13.47], [-8.45, 5.91, 13.92], [-6.87, 3.55, 14.47], [-6.87, 0.39, 14.47], [-9.73, 3.55, 15.07], [-9.73, 0.39, 15.07], [-11.31, 5.91, 15.61], [-8.23, 1.97, 16.06], [0.0, 0.0, 16.14], [0.0, 3.94, 16.14], [-8.93, 5.91, 16.23], [-5.85, 1.97, 16.68], [-7.44, 4.33, 17.22], [-7.44, 7.49, 17.22], [-10.3, 4.33, 17.82], [-10.3, 7.49, 17.82], [-8.71, 1.97, 18.36], [-6.07, 5.91, 18.82], [-8.58, 0.0, 18.9], [-8.58, 3.94, 18.9], [-11.09, 1.97, 18.98], [-8.45, 5.91, 19.44], [-6.87, 3.55, 19.98], [-6.87, 0.39, 19.98], [-9.73, 3.55, 20.58], [-9.73, 0.39, 20.58], [-11.31, 5.91, 21.12], [-8.23, 1.97, 21.58], [0.0, 0.0, 21.66], [0.0, 3.94, 21.66], [-8.93, 5.91, 21.74], [-5.85, 1.97, 22.2], [-7.44, 4.33, 22.74], [-7.44, 7.49, 22.74], [-10.31, 4.33, 23.3], [-10.33, 7.48, 23.33], [-8.79, 1.95, 23.83], [-6.02, 5.87, 24.36], [-8.6, 0.03, 24.38], [-8.59, 3.89, 24.34], [-11.18, 1.88, 24.53], [-8.42, 5.89, 24.79], [-6.86, 3.57, 25.34], [-6.93, 0.37, 25.5], [-9.83, 3.34, 25.93], [-9.73, 0.41, 26.15], [-10.87, 5.77, 26.76], [-8.1, 2.29, 26.93], [-11.34, 7.68, 27.4], [-11.25, 3.85, 27.33], [-8.43, 6.36, 27.03], [-5.02, 1.92, 28.08], [-7.54, 4.42, 28.14], [-7.58, 0.41, 28.27], [-8.2, 1.08, 40.9], [-6.29, 3.05, 41.08], [-6.29, 3.05, 38.28], [-8.2, 1.08, 38.26], [-8.2, 1.07, 35.55], [-6.29, 3.05, 35.55], [-6.3, 3.01, 32.94], [-8.25, 1.03, 32.84], [-8.18, 0.8, 30.11], [-6.46, 2.82, 30.41], [-4.38, 1.08, 40.9], [-2.47, 3.05, 41.08], [-2.48, 3.05, 38.28], [-4.38, 1.08, 38.26], [-4.38, 1.07, 35.55], [-2.48, 3.05, 35.55], [-2.47, 3.0, 32.83], [-4.39, 1.03, 32.84], [-4.57, 1.1, 29.93], [-2.58, 2.81, 30.21], [-0.57, 1.08, 40.9], [-10.1, 3.05, 41.08], [-10.1, 3.05, 38.28], [-0.57, 1.08, 38.26], [-0.57, 1.07, 35.55], [-10.1, 3.05, 35.55], [-10.12, 3.06, 32.78], [-0.54, 1.07, 32.75], [-0.57, 1.09, 29.79], [-10.08, 3.05, 29.67], [-8.2, 5.02, 40.9], [-6.29, 6.99, 41.08], [-6.29, 6.99, 38.28], [-8.2, 5.02, 38.26], [-8.2, 5.02, 35.55], [-6.29, 6.99, 35.55], [-6.27, 6.99, 32.82], [-8.22, 5.04, 32.8], [-8.08, 4.79, 30.0], [-6.12, 6.79, 29.96], [-4.38, 5.02, 40.9], [-2.47, 6.99, 41.08], [-2.48, 6.99, 38.28], [-4.38, 5.02, 38.26], [-4.38, 5.02, 35.55], [-2.48, 6.99, 35.55], [-2.43, 7.01, 32.84], [-4.36, 5.03, 32.77], [-4.53, 4.6, 30.05], [-2.67, 6.87, 30.06], [-0.57, 5.02, 40.9], [-10.1, 6.99, 41.08], [-10.1, 6.99, 38.28], [-0.57, 5.02, 38.26], [-0.57, 5.02, 35.55], [-10.1, 6.99, 35.55], [-10.13, 6.98, 32.8], [-0.57, 5.0, 32.78], [-0.71, 4.83, 29.93], [-10.22, 6.89, 29.67]], "largest_force_eV_per_A": 0.051}, "notes_on_the_results": {"warnings": ["Alone, the slab of LaRhO₃ has states deep in its gap, as a face that isn't fully reconstructed does. Its bare levels, the dipole and the work may therefore be far from a real surface's, and so may the line-up where the crystals hardly bond.", "ScAs has few states at its Fermi level, which its faces, strain or doping can therefore move, and it's calculated without spin–orbit coupling."]}, "run_times": ["structure search with the learned potential PET-MAD and D3 (220 atoms): 415 s on 16 vCPUs (AMD EPYC).", "r²SCAN+rVV10 potentials and edges of a bulk crystal in our DFT code (20 atoms): 6 s on 16 vCPUs (AMD EPYC).", "HSE06 band edges of a bulk crystal in our DFT code (20 atoms): 7 s on 60 vCPUs (AMD EPYC).", "r²SCAN+rVV10 relaxation of a slab in our DFT code, 3 runs (60 to 220 atoms): 94 to 729 s each on 16 vCPUs (Intel Xeon).", "r²SCAN+rVV10 single point of a slab in our DFT code, 2 runs (160 to 220 atoms): 469 to 772 s each on 60 vCPUs (Intel Xeon).", "r²SCAN+rVV10 single point of a slab in our DFT code (60 atoms): 69 s on 16 vCPUs (AMD EPYC)."]}